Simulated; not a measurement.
{"reaction": "Rh(acac)(CO) + GeH4 → RhH(GeH3)(acac)(CO)", "what": "Oxidative addition in the gas: the metal inserts into the Ge–H bond of GeH4.", "abbreviations": {"acac": "acetylacetonate, C5H7O2"}, "about": "One reaction of two uncharged molecules in the gas. The first is a precursor for atomic layer or chemical vapour deposition, a fragment of one or the product of its earlier exchanges, and the other a co-reactant, etchant, by-product or radical that it may meet. Such reactions run where doses overlap, and are only analogues of those on a surface. The reaction was listed by rule, so the same pair may react faster in another way, and its molecules may never have been made. Each is taken as a monomer, though some, such as BH3 and many of Al's, dimerise. Formulas show which atoms are joined, and no multiple bonds.", "method": {"program": "PySCF 2.15.1, in Gaussian basis sets with density fitting. Elements beyond Kr have scalar-relativistic core potentials, and lighter ones no relativity.", "search": "The learned potential OrbMol-v2 searched each molecule's shapes, conformers and spins. It sought the path from random guesses with the bonds half made, and by drawing the free molecules together, and followed each saddle down on both sides. Isomers of one complex are taken to interconvert freely.", "structures": "The lowest few forms of each molecule and the lowest path's saddles were relaxed in ωB97X-D3(BJ), in def2-TZVP with def2-SVP on C and H. So were that path's intermediates, and the reactants' complex and the deepest one where the potential binds them by over 34 kJ/mol, in one whole spin. That functional also gave the harmonic vibrations (by finite differences), the dipoles, the Mayer bond orders and the Hirshfeld charges, whose free atoms are spherical, spin-restricted Hartree–Fock ones.", "energies": "Single points on those structures in def2-TZVPD, with no counterpoise correction. ωB97M-V is the main method, and each molecule has the spin that is lowest in it. Open shells are unrestricted, and so is a singlet saddle, pair's complex or molecule with a partly filled d shell, where ωB97X-D3(BJ) finds that lower. Those states were tested for stability only in that functional, from which the others start. The d⁰ molecules of Cr, Ru and Os were tested too, unless a doubt says otherwise, but are taken as open shells only where all four functionals prefer that by 8 kJ/mol or more, since exact exchange favours it. Other singlet molecules are restricted and untested. r²SCAN has no exact exchange, and usually puts barriers too low. Spin–orbit coupling is left out, but for the levels of free O, OH and halogen atoms, which are from separate first-order PBE0 runs in our DFT code.", "thermal_terms": "Ideal gases at 1 bar, of rigid rotors with unscaled harmonic vibrations, each in one conformer. The entropy of modes under about 100 cm⁻¹ is damped by Grimme's formula. All the methods share these terms.", "rates": "Transition-state theory from the free reactants over each saddle, with Eckart's tunnelling. That is in series with their meeting, as hard spheres 5 Å across, and with the products' parting, by detailed balance with such a meeting (or for a single product, with its falling apart at kT/h). They're forward rates, in the limit of high pressure, with any complex in a steady state. An error of 10 kJ/mol changes one eightfold at 300 °C. The shared entropies' error can be tenfold too, and isn't in the spread."}, "known_errors": ["Against measurements on small molecules, ωB97M-V missed three of our five marks. Its reaction enthalpies are off by 7 kJ/mol on average (8%) in 27 cases with no transition metal, which passed, and by 20 (24%) in 14 with one, which missed. Its 16 rates of abstraction are off threefold on average, which passed. Its 12 other rates are off twentyfold, and their changes between like cases by 106%, which missed. The worst are its only two of transition metals: Ti(NMe2)4 with NH3 is ten million times too slow, for no known reason, and Fe(CO)4 with H2, which changes spin, 20,000 times too fast. Its 20 activation energies are off by 7 kJ/mol (42%), which missed. In that order CCSD(T), which lacks that Ti case, is off by 6%, 16%, elevenfold, eightfold and 21%. Four more cases have no calculated rate. Nearly all the rates are of silanes and germanes, and none is of Mo, W, Ru, Rh or Ir, nor of an exchange between centres, a silylation, an addition to an oxo or a transfer of O.", "In 47 random cases with a rate, most of them small, a separate search from other random starts gave one over ten times higher in 1 (2%), by 300,000 times, and over ten times lower in 2.", "DFT refines only the potential's lowest saddle for a stage, unless that fails. "], "molecules": {"Rh(acac)(CO)": {"spin": "singlet", "other_spins_over_it_kJ_mol": {"triplet": {"ωB97M-V": 34.5, "PW6B95-D3(BJ)": 41.9, "PBE0-D3(BJ)": 36.0, "r²SCAN-D4": 41.9}}, "charges_e": ["Rh +0.26"], "dipole_D": 2.96, "symmetry_number": 1}, "GeH4": {"spin": "singlet", "reacting_bonds": ["Ge–H 1.53 Å, order 0.96"], "charges_e": ["Ge +0.24"], "dipole_D": 0.0, "symmetry_number": 12}, "RhH(GeH3)(acac)(CO)": {"spin": "singlet", "reacting_bonds": ["Rh–Ge 2.37 Å, order 0.86", "Rh–H 1.56 Å, order 0.76"], "charges_e": ["Rh +0.26"], "dipole_D": 2.75, "symmetry_number": 1}}, "the_parted_bond_in_the_product": "Ge–H 2.05 Å, order 0.20", "reaction_enthalpy_at_298_K_kJ_mol": {"ωB97M-V": -149.5, "PW6B95-D3(BJ)": -147.3, "PBE0-D3(BJ)": -160.6, "r²SCAN-D4": -175.1, "range": "27.8 kJ/mol, 18% of their mean size", "signs": "agree"}, "of_which_zero_point_kJ_mol": 7.6, "reaction_entropy_at_298_K_J_mol_K": -142.6, "ωB97M-V_reaction_free_energy_at_1_bar_kJ_mol": {"100 °C": -95.7, "200 °C": -80.8, "300 °C": -66.0, "400 °C": -51.3}, "paths": [{"whole_spin": "singlet", "tries": 72, "path": "The lowest found. A lower one may exist.", "stages": [{"no_barrier": "On the potential the free reactants can fall together into the product with no barrier. ωB97X-D3(BJ) single points at 22 places on that approach, from +3 to -173 kJ/mol over those molecules in their lowest spins, show none over 4 kJ/mol, though one between two of them wouldn't show, and that functional and basis tend to bind more than ωB97M-V does."}]}], "rates": {"no_saddle": "The methods enter only by the reaction's free energy, so their agreement says nothing of the rate's error.", "°C": [100, 200, 300, 400], "log10_rate_constant_cm3_per_molecule_and_s": {"hard spheres": [-9.5, -9.5, -9.4, -9.4]}, "ωB97M-V_log10_chance_per_collision": [0.0, 0.0, 0.0, 0.0], "ωB97M-V_limited_at_300_°C_by": "the reactants' meeting, so this is only a ceiling, and the need to line up can make the real rate far lower"}, "doubts": ["A single product has to lose its energy in collisions, so at a reactor's low pressure the rate can be far lower, or the product may fall apart in another way."], "run_times": ["search over shapes, conformers and spins, with the learned potential OrbMol-v2, 3 runs (5 to 22 atoms): 10 to 119 s each on 4 vCPUs (AMD EPYC, Intel Xeon).", "ωB97X-D3(BJ) relaxations and vibrations, and single points in four functionals, in PySCF (17 atoms): 3,216 s on 8 vCPUs (AMD EPYC).", "ωB97X-D3(BJ) relaxations and vibrations, and single points in four functionals, in PySCF (5 atoms): 24 s on 4 vCPUs (AMD EPYC).", "ωB97X-D3(BJ) relaxations and vibrations, and single points in four functionals, in PySCF (22 atoms): 1,701 s on 16 vCPUs (AMD EPYC).", "search for a reaction's path, with the learned potential OrbMol-v2 (22 atoms): 734 s on 16 vCPUs (AMD EPYC).", "ωB97X-D3(BJ) single points along a path, in PySCF (22 atoms): 1,528 s on 16 vCPUs (AMD EPYC)."]}